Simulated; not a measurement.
{"film": "amorphous Ga–Zn oxide (Ga:Zn = 1:1)", "defect": "one H in an oxygen vacancy", "series": "Single H atoms in oxygen vacancies in amorphous Ga–Zn oxide (Ga:Zn = 1:1), from site to site", "method": "Plane-wave PAW DFT in our DFT code, at the one k-point (¼, ¼, ¼) and at the film's own fixed lattice. r²SCAN found the structures, with the middle of a smooth cutoff at 330 eV in the searches and then at 540 eV. HSE06, DD-PBE0 and HISS are single points at those structures, at 510 eV. DD-PBE0 has 1/ε∞ = 0.306 of exact exchange, by the film's calculated ε∞, and HISS is a double range-separated hybrid. An even number of electrons was relaxed without spin, and then tested for a lower magnetic state in r²SCAN, but in the hybrids only at saddles with a narrow gap. \"HSE06, relaxed\" is no single point, but has each structure converged again in HSE06. At each charge DFT relaxed starting structures about the site, and for a full shell that stayed there a learned potential proposed more. The lowest form at the site was taken, which needn't be the lowest in the cell. Where hops were searched, it then settled, step by step, into any lower minimum that it reaches with its electrons kept, either over less than 0.2 eV or, if that minimum is no hop away, by a way no higher than its lowest hop. Values are for the settled form unless they say otherwise. Only forms with the H on metal were searched, and a hydroxyl beside trapped electrons may lie lower. Further electrons count as the defect's if a metal within 4.2 Å of the H has a good share of them, so their trap may be a new bond beside it. Some starts at −1 moved metals or an O by 1 to 3 Å to make room for one, and how fast such a form arises is unknown. The learned potential followed up only the first round of those starts, and only where that gave a new or lower form. A hop moves an O or H by over 1.5 Å to another site, or changes what an H is bonded to. It keeps any trapped electrons at every minimum and saddle on its way, and in r²SCAN has a barrier back of at least 0.15 eV. Its barrier is r²SCAN's highest saddle over the start, with no zero-point energy or correction for images. Where it has several, those within 0.1 eV of that one were tested too, and some lower ones, as where its prefactor is large. Its rate adds the waiting time over any of them that lengthens the wait by a quarter or more in some method. An untested one may still be the slowest. A rate is along that one way, and counts no time in any minimum but the start. A hop's end may fall further. A single hop may be undone, so these aren't the activation energies of diffusion. Climbing-image nudged elastic bands (NEBs) ran towards the likeliest neighbouring minima. A saddle was sought at each hump, and any that converged was relaxed down both sides, until saddles, or NEBs with no hump, joined the two ends, or a few rounds had run. The lowest hops found are given, with each sort of end in turn. Rates are from harmonic transition-state theory with quantum modes and no thermal expansion, times Skodje and Truhlar's tunnelling factor for a parabolic barrier. A prefactor is one saddle's rate divided by exp(−barrier/kT), so it includes the zero-point energy, which the barrier leaves out. Every method's rate has r²SCAN's prefactor, in which any other mode within 15 cm⁻¹ of zero counts as 15. The modes are the whole cell's, at the lower cutoff. Structures and charges are r²SCAN's. In, Ga and Zn count as bonded to O within 2.65, 2.35 and 2.5 Å, and to H within 2.45, 2.2 and 2.25. A bond to O is broken or made if it passes that by 0.15 Å on both sides. Coordinates are in Å from the O, the vacant site, the H or the middle of two H.", "film's_making": "The film is modelled by 8 cubic, periodic and stoichiometric cells of 162 atoms, with no surface and no hydrogen of their own. A learned potential cooled each from a melt, at 10 K/ps from 1,900 to 700 K, at no pressure. r²SCAN relaxed the cells to zero pressure, though a cube keeps a shear stress of about 1 GPa, and aged them: it put a vacancy (neutral, and +2) or a proton at each O, or a hydride beside each metal atom, relaxed, undid that and relaxed again, and kept any form that was over 0.04 eV lower with no O–O or metal–metal bond. A wider search can still find lower ones. A sputtered or ALD film isn't made so, and its structure may differ.", "known_errors": "At 34 sites r²SCAN's search was repeated with twice the effort and another seed. Of their 50 lowest barriers, 37 stayed within 0.05 eV. The rest moved by a median of 24%, and three several-fold, mostly as the defect began in another form. At the full cutoff and with opposite finite differences, 12 hops' r²SCAN prefactors moved by 0.08 of a decade (root mean square; 20%), but the harmonic approximation itself wasn't tested. Converged again in cells eight times as large, in r²SCAN at the lower cutoff, 61 barriers moved by 0.10 eV (root mean square; 12% of their mean), and most where the defect rearranges the film widely. Nine more had saddles whose filled level lay over r²SCAN's conduction edge or within 0.3 eV of it, and at least four of those ionised. Even with their electrons kept at the defect, the nine fell by 25% on average (17% in HSE06 at those structures), and two by over 75%. At the same structures, 31 r²SCAN barriers differed in VASP by 0.05 eV (root mean square; 6%). Against the RPA at the same structures, 36 barriers of defects with H were on average 12% lower in r²SCAN, and 7 to 8% in HSE06 and DD-PBE0, while HISS's scattered by 12%. For 24 of bare vacancies, the root mean square difference was 5% in HSE06 and DD-PBE0, 10% in r²SCAN and 14% in HISS.", "lab_check": "We found no measured barrier or rate that is known to be this defect's, so these values are unchecked. Models of films' anneals and transistors' drift that were built on like calculations have missed their tests against measurements.", "cell": {"atoms": "Ga36 Zn36 O90", "side_Å": 12.61, "film's_density_g/cm³": 5.17}, "site": "cell 1, site 138 (Ga2Zn2), an O that was chosen at random, apart from its cell's others", "charges": [{"charge": "+1", "start": {"vacant_O_site_in_the_perfect_film": {"its_metals_(and_how_many_O_each_has)": "Ga at 1.92 Å (4 O), Ga at 1.96 Å (4 O), Zn at 2.00 Å (4 O), Zn at 2.21 Å (4 O)", "Bader_charge_e": -1.32, "electron's_potential_energy_over_the_mean_at_O_eV": -0.34}, "hydrogen_is": "H on metal", "hydrogen": [{"nearest_O_Å": 2.795, "its_metals": "Zn at 1.68 Å (3 O), Zn at 1.75 Å (3 O)", "Bader_charge_e": -0.44}]}, "search": "53 relaxations at neighbouring places, 38 NEBs and 44 saddles", "hops": [{"hop": "from H on metal to a hydroxyl", "saddles_on_the_way": 2, "H_moves_Å": [3.34], "film's_change": {"furthest_move": "Ga by 1.52 Å", "move_over_0.5_Å": "1 Ga, 1 Zn and 1 O", "bonds_broken": "1 Ga–O and 1 Zn–O", "bonds_made": "1 Zn–O"}, "saddle": {"its_unstable_mode_moves_most": "H", "hydrogen": [{"nearest_O_Å": 1.492, "its_metals": "Zn at 1.93 Å (3 O), Ga at 2.01 Å (3 O)", "Bader_charge_e": -0.05}], "atoms_within_3.5_Å_of_the_moving_H_xyz": "H 0.00 0.00 0.00; O -0.39 -1.44 -0.08; Zn -0.26 1.44 -1.25; Ga -0.72 1.48 1.16; O -1.98 1.62 -0.18; Zn 1.31 -0.17 2.42; O -0.46 0.53 2.72; Ga -1.96 -2.03 -0.75; Zn 0.62 -2.92 0.62; O -0.35 0.85 -3.09; O 1.93 -1.88 1.82", "imaginary_wavenumber_cm⁻¹": 1248}, "end": {"hydrogen_is": "a hydroxyl", "hydrogen": [{"nearest_O_Å": 1.004, "next_O_Å": 1.62, "between_those_O_Å": 2.58, "nearest_O's_metals": "Ga at 1.85 Å (4 O), Zn at 1.96 Å (4 O)", "Bader_charge_e": 0.63}], "trapped_electrons": {"of_the_highest_filled_level": "Ga with 3 O has 21% (and gains 0.67 e), Zn with 3 O has 17% (and gains 0.35 e), Zn with 3 O has 9% (and gains 0.16 e)", "closest_of_those_metals": "Ga–Zn at 2.43 Å, against 2.84 in the perfect film"}}, "end_over_the_start_eV": {"r²SCAN": 0.18, "HSE06": 0.08, "DD-PBE0": 0.06, "HISS": 0.05, "HSE06, relaxed": 0.08}, "barrier_eV": {"r²SCAN": 1.49, "HSE06": 1.53, "DD-PBE0": 1.56, "HISS": 1.66, "HSE06, relaxed": 1.54}, "barrier's_range_across_methods": {"eV": 0.17, "percent_of_their_mean": 11}, "zero-point_change_eV": -0.05, "rates": {"100 °C": {"prefactor_THz": 58.0, "log10_of_the_rate_per_second": {"r²SCAN": -6.4, "HSE06": -7.0, "DD-PBE0": -7.3, "HISS": -8.7, "HSE06, relaxed": -7.0}, "range_in_decades": 2.4, "H's_rate_over_D's": 4.0}, "250 °C": {"prefactor_THz": 21.0, "log10_of_the_rate_per_second": {"r²SCAN": -1.0, "HSE06": -1.5, "DD-PBE0": -1.7, "HISS": -2.7, "HSE06, relaxed": -1.5}, "range_in_decades": 1.7, "H's_rate_over_D's": 2.3}, "400 °C": {"prefactor_THz": 15.0, "log10_of_the_rate_per_second": {"r²SCAN": 2.0, "HSE06": 1.7, "DD-PBE0": 1.5, "HISS": 0.7, "HSE06, relaxed": 1.7}, "range_in_decades": 1.3, "H's_rate_over_D's": 1.9}}}, {"hop": "H moves among the metals", "saddles_on_the_way": 1, "H_moves_Å": [4.19], "film's_change": {"furthest_move": "Zn by 0.98 Å", "move_over_0.5_Å": "1 Zn"}, "saddle": {"its_unstable_mode_moves_most": "H", "hydrogen": [{"nearest_O_Å": 2.445, "its_metals": "Zn at 1.53 Å (2 O)", "Bader_charge_e": -0.36}], "atoms_within_3.5_Å_of_the_moving_H_xyz": "H 0.00 0.00 0.00; Zn 0.92 -0.87 -0.85; Zn -0.21 0.81 2.26; O -1.08 -0.87 2.01; Ga -2.25 -0.94 0.60; O -2.24 -0.42 -1.12; O 0.40 2.34 1.17; O 2.54 0.27 -0.91; Zn 2.22 1.78 0.32; Ga -1.00 3.16 0.08; O 1.33 -2.53 -1.71; Ga -2.74 1.12 -1.82", "imaginary_wavenumber_cm⁻¹": 75}, "end": {"hydrogen_is": "H on metal", "hydrogen": [{"nearest_O_Å": 2.491, "its_metals": "Zn at 1.64 Å (3 O), Zn at 1.81 Å (4 O)", "Bader_charge_e": -0.43}]}, "end_over_the_start_eV": {"r²SCAN": 1.29, "HSE06": 1.32, "DD-PBE0": 1.31, "HISS": 1.34, "HSE06, relaxed": 1.32}, "barrier_eV": {"r²SCAN": 1.55, "HSE06": 1.61, "DD-PBE0": 1.59, "HISS": 1.64, "HSE06, relaxed": 1.61}, "barrier's_range_across_methods": {"eV": 0.08, "percent_of_their_mean": 5}, "zero-point_change_eV": 0.01, "rates": {"100 °C": {"prefactor_THz": 1.3, "log10_of_the_rate_per_second": {"r²SCAN": -8.9, "HSE06": -9.6, "DD-PBE0": -9.4, "HISS": -10.0, "HSE06, relaxed": -9.6}, "range_in_decades": 1.1, "H's_rate_over_D's": 1.0}, "250 °C": {"prefactor_THz": 1.5, "log10_of_the_rate_per_second": {"r²SCAN": -2.8, "HSE06": -3.3, "DD-PBE0": -3.2, "HISS": -3.6, "HSE06, relaxed": -3.3}, "range_in_decades": 0.8, "H's_rate_over_D's": 1.0}, "400 °C": {"prefactor_THz": 1.7, "log10_of_the_rate_per_second": {"r²SCAN": 0.6, "HSE06": 0.2, "DD-PBE0": 0.3, "HISS": 0.0, "HSE06, relaxed": 0.2}, "range_in_decades": 0.6, "H's_rate_over_D's": 1.0}}}, {"hop": "from H on metal to a hydroxyl", "saddles_on_the_way": 2, "H_moves_Å": [2.69], "film's_change": {"furthest_move": "Zn by 1.43 Å", "move_over_0.5_Å": "2 Zn, 2 O and 1 Ga", "bonds_broken": "2 Zn–O", "bonds_made": "1 Ga–O and 4 Zn–O"}, "saddle": {"its_unstable_mode_moves_most": "H", "hydrogen": [{"nearest_O_Å": 1.518, "its_metals": "Zn at 1.69 Å (3 O)", "Bader_charge_e": 0.03}], "atoms_within_3.5_Å_of_the_moving_H_xyz": "H 0.00 0.00 0.00; O 1.22 0.28 0.86; Zn -1.25 -0.98 -0.59; Zn 2.07 0.55 -0.86; O 0.10 -2.69 0.05; O 1.11 2.30 -1.44; Zn 1.10 1.79 2.06; O -2.92 -0.31 0.70; Zn 2.57 -0.93 1.75; Zn 1.91 -2.69 -0.76", "imaginary_wavenumber_cm⁻¹": 1021}, "end": {"hydrogen_is": "a hydroxyl", "hydrogen": [{"nearest_O_Å": 0.971, "next_O_Å": 2.42, "between_those_O_Å": 3.18, "nearest_O's_metals": "Zn at 2.01 Å (4 O), Zn at 2.03 Å (4 O), Zn at 2.11 Å (4 O)", "Bader_charge_e": 0.59}], "trapped_electrons": {"of_the_highest_filled_level": "Zn with 2 O has 27% (and gains 0.59 e), Zn with 3 O has 23% (and gains 0.50 e)", "closest_of_those_metals": "Zn–Zn at 2.42 Å, against 3.58 in the perfect film"}}, "end_over_the_start_eV": {"r²SCAN": 0.4, "HSE06": 0.44, "DD-PBE0": 0.45, "HISS": 0.55, "HSE06, relaxed": 0.43}, "barrier_eV": {"r²SCAN": 1.77, "HSE06": 1.96, "DD-PBE0": 2.05, "HISS": 2.22, "HSE06, relaxed": 1.96}, "barrier's_range_across_methods": {"eV": 0.45, "percent_of_their_mean": 23}, "zero-point_change_eV": -0.07, "rates": {"100 °C": {"prefactor_THz": 130.0, "log10_of_the_rate_per_second": {"r²SCAN": -9.8, "HSE06": -12.4, "DD-PBE0": -13.5, "HISS": -15.9, "HSE06, relaxed": -12.3}, "range_in_decades": 6.1, "H's_rate_over_D's": 2.8}, "250 °C": {"prefactor_THz": 63.0, "log10_of_the_rate_per_second": {"r²SCAN": -3.3, "HSE06": -5.1, "DD-PBE0": -5.9, "HISS": -7.6, "HSE06, relaxed": -5.1}, "range_in_decades": 4.3, "H's_rate_over_D's": 2.0}, "400 °C": {"prefactor_THz": 47.0, "log10_of_the_rate_per_second": {"r²SCAN": 0.4, "HSE06": -1.0, "DD-PBE0": -1.6, "HISS": -3.0, "HSE06, relaxed": -1.0}, "range_in_decades": 3.4, "H's_rate_over_D's": 1.7}}}]}], "note_on_the_runs": "A run of rough relaxations has up to four, with the time of all and the steps of the longest.", "run_times": ["rough r²SCAN relaxations of a search, in our DFT code, 18 runs (162 atoms): 433 to 1,092 s each on 4 vCPUs (AMD EPYC, Intel Xeon).", "rough r²SCAN bands, with their saddles and descents, in our DFT code, 38 runs (162 atoms): 180 to 5,048 s each on 4 vCPUs (AMD EPYC, Intel Xeon).", "r²SCAN saddle search and single point, in our DFT code, 3 runs (162 atoms): 195 to 308 s each on 8 vCPUs (AMD EPYC).", "single points in HSE06, DD-PBE0, HISS, with the search for lower states, in our DFT code, 6 runs (162 atoms): 37 to 47 s each on one H100.", "HSE06 saddle search and single point, in our DFT code, 3 runs (162 atoms): 24 to 36 s each on one H100.", "r²SCAN relaxation and single point, in our DFT code, 3 runs (162 atoms): 169 to 349 s each on 8 vCPUs (AMD EPYC, Intel Xeon).", "HSE06 relaxation and single point, in our DFT code, 3 runs (162 atoms): 24 to 31 s each on one H100.", "the whole cell's rough r²SCAN force constants, by finite differences, in our DFT code, 4 runs (162 atoms): 152 to 199 s each on one H100."]}